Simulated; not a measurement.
{"formula": "CsGd(SO4)2", "space_group": "P-3", "property": "Bader charges", "method": {"name": "r²SCAN, with Bader's analysis of the density", "program": "our DFT code", "known_error": "In our tests on over 100 crystals, our DFT code's and VASP's mean charges of an element differed by 0.01 e in the median, and by about 0.3 e at most, in perchlorates, where our DFT code's match a calculation with all the electrons."}, "notes": ["A Bader charge is not an oxidation state: in a salt it's usually smaller, and in an alloy it also counts how the atoms share the space.", "Our own script averages the atoms' charges, and gives any maximum of the density on a bond between two like atoms of a non-metal or metalloid to those atoms.", "The remaining notes are on the crystal's structure and ground state.", "The gap in r²SCAN is typically 20 to 30% too narrow, by our tests.", "r²SCAN can choose the wrong magnetic order, or give one to a crystal that really has none."], "caution": "The crystal's structure or ground state is in some doubt; see the notes after the results.", "structure": {"cell": {"a": 5.361, "c": 8.753}, "sites": [["Cs", "1a", 0, 0, 0], ["Gd", "1b", 0, 0, 0.5], ["S", "2d", "1/3", "2/3", 0.2812], ["O", "2d", "1/3", "2/3", 0.1156], ["O", "6g", 0.1145, 0.3798, 0.3415]], "relaxed_in": "r²SCAN", "starting_structure": "a guess, made by putting other elements into another crystal's structure, and relaxing or resizing it with learned potentials"}, "values": {"mean_charges_e": {"Cs": 0.93, "Gd": 2.33, "S": 4.11, "O": -1.44}, "mean_basin_volumes_Å3": {"Cs": 37.0, "Gd": 14.9, "S": 3.5, "O": 17.9}}, "ground_state": {"method": "r²SCAN", "program": "our DFT code", "energy_above_hull_meV_per_atom": 0, "magnetic_order": "ferromagnetic", "kind_of_order_is_decided_in_this_method": false}, "notes_on_the_results": {"notes": ["The basins leave out 7% of the cell, where the density is under 0.001 electrons per bohr³.", "The remaining notes are on the crystal's structure and ground state.", "The magnetic order is undecided, since the lowest states are too close to rank with confidence."]}, "run_times": {"this_property": ["Our DFT code, r²SCAN single point with Bader charges (12 atoms, 192 k-points, spin-polarised): 20 s on 16 vCPUs (Intel Xeon)."]}}